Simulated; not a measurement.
{"formula": "Cd2GeP4", "space_group": "Pnma", "property": "phonon spectrum", "method": {"name": "harmonic phonons by finite displacements in r²SCAN", "program": "The DFT code for the forces and phonopy 4.13 for the interpolation, with our own scripts for the force constants and sums", "known_error": "In our tests of r²SCAN on insulators without moments, the highest optical frequency at Γ, without any longitudinal shift, was typically 1.3% from the measured one (91 crystals) and the entropy at 298 K 1.2% (62), with nine in ten within about 6 and 4%, but one soft polar mode was 30% too low."}, "notes": ["The force constants are from frozen waves at 8 distinct wavevectors, on a superlattice that is at least 14 Å across.", "The LO–TO splitting is from Born charges and ε∞ found by perturbation theory with r²SCAN.", "The optical frequencies at Γ are without the shift of the longitudinal modes.", "The sums over the modes are given whether or not the crystal survives to each temperature, and leave out anharmonicity and thermal expansion.", "An instability between the calculated wavevectors could be missed, as could a weak one to a uniform strain.", "The Debye temperature is that of a Debye spectrum with the same mean frequency, and can lie far from the usual one, which rests on the sound waves.", "The dispersion's lines are in the reciprocal axes of the conventional cell, and run from Γ up to the wave that doubles the primitive cell. A point with * is interpolated, which is least sure for the lowest branches, and can make a real mode imaginary. At ζ = 0 the longitudinal modes have their shift for that direction.", "Wavevectors q are in the reciprocal axes of the conventional cell."], "values": {"has_imaginary_modes": false, "highest_frequency_cm-1": 460, "optical_frequencies_at_gamma_cm-1": [42, 51, 54, 54, 56, 57, 61, 61, 63, 67, 68, 77, 79, 86, 86, 86, 89, 91, 92, 95, 95, 100, 108, 114, 117, 120, 122, 127, 132, 144, 146, 151, 160, 180, 182, 182, 187, 187, 191, 202, 210, 251, 255, 260, 265, 270, 276, 285, 285, 292, 293, 299, 300, 301, 302, 309, 314, 328, 329, 332, 333, 334, 334, 336, 337, 344, 347, 362, 362, 371, 378, 379, 384, 439, 440, 440, 440, 457, 458, 459, 459], "highest_longitudinal_frequency_at_gamma_cm-1": 460, "frequencies_at_zone_boundary_cm-1": {"q = (0, 0, 1/2)": [30, 30, 32, 32, 54, 54, 57, 57, 61, 61, 65, 65, 71, 71, 75, 75, 81, 81, 83, 83, 90, 90, 92, 92, 98, 98, 115, 115, 121, 121, 132, 132, 150, 150, 156, 156, 182, 182, 184, 184, 188, 188, 206, 206, 257, 257, 260, 260, 272, 272, 287, 287, 296, 296, 297, 297, 303, 303, 313, 313, 328, 328, 333, 333, 335, 335, 336, 336, 345, 345, 362, 362, 375, 375, 381, 381, 439, 439, 440, 440, 457, 457, 459, 459], "q = (1/2, 0, 0)": [41, 41, 42, 42, 56, 56, 59, 59, 61, 61, 64, 64, 66, 66, 75, 75, 78, 78, 88, 88, 90, 90, 96, 96, 100, 100, 116, 116, 129, 129, 134, 134, 138, 138, 150, 150, 184, 184, 185, 185, 190, 190, 221, 221, 255, 255, 260, 260, 272, 272, 285, 285, 294, 294, 296, 296, 299, 299, 310, 310, 331, 331, 334, 334, 334, 334, 335, 335, 347, 347, 363, 363, 374, 374, 382, 382, 439, 439, 440, 440, 457, 457, 460, 460], "q = (0, 1/2, 0)": [44, 44, 54, 54, 56, 56, 62, 62, 66, 66, 71, 71, 72, 72, 75, 75, 84, 84, 88, 88, 88, 88, 98, 98, 120, 120, 123, 123, 139, 139, 147, 147, 155, 155, 156, 156, 176, 176, 181, 181, 195, 195, 196, 196, 259, 259, 265, 265, 277, 277, 278, 278, 288, 288, 296, 296, 302, 302, 305, 305, 314, 314, 317, 317, 345, 345, 345, 345, 357, 357, 361, 361, 368, 368, 369, 369, 438, 438, 439, 439, 444, 444, 444, 444], "q = (1/2, 0, 1/2)": [46, 46, 50, 50, 52, 52, 55, 55, 62, 62, 67, 67, 69, 69, 74, 74, 78, 78, 85, 85, 91, 91, 98, 98, 100, 100, 115, 115, 117, 117, 129, 129, 148, 148, 150, 150, 183, 183, 187, 187, 188, 188, 221, 221, 255, 255, 266, 266, 267, 267, 289, 289, 291, 291, 291, 291, 302, 302, 312, 312, 332, 332, 333, 333, 334, 334, 334, 334, 348, 348, 363, 363, 375, 375, 378, 378, 439, 439, 440, 440, 457, 457, 460, 460], "q = (0, 1/2, 1/2)": [46, 46, 52, 52, 54, 54, 58, 58, 60, 60, 66, 66, 73, 73, 81, 81, 85, 85, 89, 89, 94, 94, 96, 96, 121, 121, 122, 122, 141, 141, 148, 148, 154, 154, 157, 157, 176, 176, 181, 181, 195, 195, 196, 196, 257, 257, 266, 266, 272, 272, 284, 284, 287, 287, 295, 295, 303, 303, 304, 304, 315, 315, 316, 316, 344, 344, 346, 346, 357, 357, 361, 361, 369, 369, 369, 369, 438, 438, 439, 439, 444, 444, 444, 444], "q = (1/2, 1/2, 0)": [50, 50, 50, 50, 59, 59, 59, 59, 69, 69, 69, 69, 74, 74, 74, 74, 86, 86, 86, 86, 93, 93, 93, 93, 126, 126, 126, 126, 139, 139, 139, 139, 161, 161, 161, 161, 179, 179, 179, 179, 197, 197, 197, 197, 261, 261, 261, 261, 275, 275, 275, 275, 290, 290, 290, 290, 303, 303, 303, 303, 318, 318, 318, 318, 344, 344, 344, 344, 359, 359, 359, 359, 368, 368, 368, 368, 438, 438, 438, 438, 444, 444, 444, 444], "q = (1/2, 1/2, 1/2)": [52, 52, 52, 52, 56, 56, 56, 56, 67, 67, 67, 67, 71, 71, 71, 71, 86, 86, 86, 86, 98, 98, 98, 98, 125, 125, 125, 125, 141, 141, 141, 141, 160, 160, 160, 160, 179, 179, 179, 179, 197, 197, 197, 197, 260, 260, 260, 260, 275, 275, 275, 275, 289, 289, 289, 289, 303, 303, 303, 303, 318, 318, 318, 318, 344, 344, 344, 344, 359, 359, 359, 359, 368, 368, 368, 368, 438, 438, 438, 438, 444, 444, 444, 444]}, "dispersion_cm-1": {"(ζ, 0, 0)": {"ζ = 0": [0, 0, 0, 42, 51, 54, 54, 57, 57, 61, 61, 63, 67, 68, 77, 79, 86, 86, 87, 89, 91, 92, 95, 95, 100, 108, 114, 117, 120, 122, 127, 132, 146, 148, 151, 160, 180, 182, 187, 187, 191, 191, 202, 210, 251, 255, 259, 265, 270, 277, 285, 285, 292, 293, 300, 301, 302, 303, 309, 314, 328, 329, 332, 333, 334, 336, 337, 338, 344, 347, 361, 362, 371, 379, 384, 385, 439, 440, 440, 440, 457, 458, 459, 459], "ζ = 1/4*": [25, 27, 44, 44, 53, 54, 55, 56, 57, 61, 62, 63, 65, 69, 73, 78, 80, 84, 84, 89, 89, 91, 92, 99, 100, 110, 115, 116, 124, 126, 130, 131, 139, 143, 151, 158, 182, 184, 185, 186, 190, 191, 211, 216, 254, 254, 258, 264, 271, 275, 285, 286, 290, 296, 297, 298, 299, 303, 309, 313, 328, 331, 333, 333, 335, 336, 336, 337, 345, 347, 362, 362, 372, 377, 382, 384, 439, 440, 440, 440, 457, 458, 459, 460], "ζ = 1/2": [41, 41, 42, 42, 56, 56, 59, 59, 61, 61, 64, 64, 66, 66, 75, 75, 78, 78, 88, 88, 90, 90, 96, 96, 100, 100, 116, 116, 129, 129, 134, 134, 138, 138, 150, 150, 184, 184, 185, 185, 190, 190, 221, 221, 255, 255, 260, 260, 272, 272, 285, 285, 294, 294, 296, 296, 299, 299, 310, 310, 331, 331, 334, 334, 334, 334, 335, 335, 347, 347, 363, 363, 374, 374, 382, 382, 439, 439, 440, 440, 457, 457, 460, 460]}, "(0, ζ, 0)": {"ζ = 0": [0, 0, 0, 42, 51, 54, 54, 57, 57, 61, 61, 63, 67, 68, 77, 83, 86, 86, 86, 89, 91, 92, 95, 95, 100, 108, 114, 117, 120, 122, 127, 132, 144, 146, 151, 160, 180, 182, 182, 187, 187, 191, 203, 210, 251, 259, 265, 269, 270, 276, 285, 285, 292, 293, 299, 300, 301, 302, 309, 314, 328, 329, 332, 333, 334, 334, 337, 341, 344, 347, 361, 362, 371, 378, 379, 384, 439, 440, 440, 441, 457, 458, 459, 459], "ζ = 1/4*": [26, 30, 49, 52, 52, 52, 59, 59, 61, 63, 65, 69, 69, 72, 77, 84, 87, 87, 88, 89, 91, 94, 96, 97, 104, 113, 117, 118, 125, 129, 138, 141, 147, 148, 149, 162, 177, 178, 182, 183, 184, 191, 206, 211, 252, 263, 265, 270, 270, 271, 284, 286, 290, 290, 295, 296, 300, 306, 307, 310, 319, 319, 322, 322, 341, 343, 345, 345, 349, 349, 359, 362, 369, 375, 375, 379, 439, 440, 440, 440, 450, 450, 451, 451], "ζ = 1/2": [44, 44, 54, 54, 56, 56, 62, 62, 66, 66, 71, 71, 72, 72, 75, 75, 84, 84, 88, 88, 88, 88, 98, 98, 120, 120, 123, 123, 139, 139, 147, 147, 155, 155, 156, 156, 176, 176, 181, 181, 195, 195, 196, 196, 259, 259, 265, 265, 277, 277, 278, 278, 288, 288, 296, 296, 302, 302, 305, 305, 314, 314, 317, 317, 345, 345, 345, 345, 357, 357, 361, 361, 368, 368, 369, 369, 438, 438, 439, 439, 444, 444, 444, 444]}, "(0, 0, ζ)": {"ζ = 0": [0, 0, 0, 42, 51, 54, 54, 57, 57, 61, 61, 63, 67, 68, 77, 79, 86, 86, 86, 89, 91, 92, 95, 95, 100, 108, 114, 117, 122, 124, 127, 132, 144, 146, 151, 163, 180, 182, 182, 187, 187, 192, 202, 210, 251, 255, 259, 269, 270, 276, 285, 285, 292, 299, 300, 301, 302, 304, 309, 314, 328, 329, 332, 333, 334, 336, 336, 337, 344, 347, 361, 362, 372, 378, 379, 384, 439, 440, 440, 440, 457, 458, 459, 460], "ζ = 1/4*": [16, 17, 33, 39, 47, 52, 54, 56, 60, 61, 62, 65, 70, 71, 76, 79, 84, 84, 87, 87, 90, 92, 94, 94, 96, 99, 114, 116, 121, 123, 130, 132, 147, 149, 151, 162, 181, 182, 182, 186, 187, 191, 203, 209, 253, 256, 259, 267, 270, 275, 286, 286, 293, 298, 299, 300, 300, 304, 311, 314, 328, 329, 332, 333, 334, 335, 336, 337, 344, 347, 362, 362, 373, 377, 380, 383, 439, 440, 440, 440, 457, 457, 459, 460], "ζ = 1/2": [30, 30, 32, 32, 54, 54, 57, 57, 61, 61, 65, 65, 71, 71, 75, 75, 81, 81, 83, 83, 90, 90, 92, 92, 98, 98, 115, 115, 121, 121, 132, 132, 150, 150, 156, 156, 182, 182, 184, 184, 188, 188, 206, 206, 257, 257, 260, 260, 272, 272, 287, 287, 296, 296, 297, 297, 303, 303, 313, 313, 328, 328, 333, 333, 335, 335, 336, 336, 345, 345, 362, 362, 375, 375, 381, 381, 439, 439, 440, 440, 457, 457, 459, 459]}}, "density_of_states": {"bin_width_cm-1": 25, "percent_of_modes": [0, 3, 13, 12, 4, 7, 3, 7, 2, 0, 7, 7, 8, 7, 7, 2, 0, 7, 3]}, "mean_frequency_cm-1": 220, "mean_frequency_by_element_cm-1": {"Cd": 94, "Ge": 193, "P": 290}, "debye_temperature_of_the_mean_frequency_K": 422, "widest_gap_cm-1": 53, "branch_groups": [{"branches": 36, "range_cm-1": [0, 168], "kinetic_energy_percent": {"Cd": 61, "Ge": 20, "P": 19}}, {"branches": 8, "range_cm-1": [176, 221], "kinetic_energy_percent": {"P": 76, "Ge": 14, "Cd": 11}}, {"branches": 32, "range_cm-1": [251, 385], "kinetic_energy_percent": {"P": 85, "Ge": 11}}, {"branches": 8, "range_cm-1": [438, 460], "kinetic_energy_percent": {"P": 99}}], "zero_point_energy_meV_per_atom": 40.9, "vibrational_free_energy_meV_per_atom": {"50 K": 40, "100 K": 36, "200 K": 19, "298 K": -8, "600 K": -131, "1000 K": -353}, "vibrational_entropy_J_per_K_mol_atoms": {"50 K": 4.0, "100 K": 10.7, "200 K": 22.1, "298 K": 30.5, "600 K": 46.8, "1000 K": 59.3}, "isochoric_heat_capacity_J_per_K_mol_atoms": {"50 K": 6.7, "100 K": 12.9, "200 K": 19.7, "298 K": 22.2, "600 K": 24.2, "1000 K": 24.7}, "isochoric_specific_heat_at_298_K_J_per_g_K": 0.369, "mean_on_site_force_constant_N_per_m": {"Cd": 80, "Ge": 209, "P": 174}, "rms_displacement_along_one_axis_at_298_K_Å": {"Cd": 0.117, "Ge": 0.09, "P": 0.094}, "rms_displacement_along_one_axis_at_0_K_Å": {"Cd": 0.045, "Ge": 0.041, "P": 0.05}, "rms_displacement_by_axis_at_298_K_Å": {"Cd": {"a": 0.122, "b": 0.125, "c": 0.104}, "Ge": {"a": 0.097, "b": 0.083, "c": 0.089}, "P": {"a": 0.096, "b": 0.092, "c": 0.094}}}, "structure": {"cell": {"a": 7.056, "b": 7.043, "c": 12.35}, "sites": [["Cd", "8d", 0.0914, 0.0185, 0.1331], ["Ge", "4c", 0.418, 0.25, 0.9206], ["P", "4c", 0.0959, 0.25, 0.4168], ["P", "4c", 0.0992, 0.25, 0.9621], ["P", "8d", 0.0433, 0.5151, 0.6708]], "relaxed_in": "r²SCAN", "starting_structure": "a guess, made by putting other elements into another crystal's structure, and relaxing or resizing it with learned potentials"}, "ground_state": {"method": "r²SCAN", "program": "dft", "energy_above_hull_meV_per_atom": 31, "magnetic_order": "none"}, "notes_on_the_results": {"notes": ["The zone's boundary is listed only where a wave doubles the cell. The softest mode there has 59% of its kinetic energy on Cd, 26% on P and 15% on Ge, and moves the atoms mostly along b. Cd moves furthest.", "The remaining notes are on the crystal's structure and ground state.", "At its size, the gap in r²SCAN is typically 20 to 40% too narrow, by our tests, and can be under half the real one."]}, "run_times": {"this_property": ["r²SCAN single point, 105 runs: from 27 s (28 atoms, 128 k-points) to 8.4 min (56 atoms, 64 k-points) on 16 vCPUs, summing to 5.0 h.", "r²SCAN DFPT permittivity and Born charges with their ground state (28 atoms, 48 k-points, 320-point k-mesh for the density and further k-points of its own for the field's response): 7.1 min on 16 vCPUs (AMD EPYC).", "phonopy, phonon spectrum and thermal properties from given force constants (28 atoms): 4 s on 4 vCPUs (AMD EPYC).", "phonopy, phonon density of states from given force constants (28 atoms): 2 s on 4 vCPUs (AMD EPYC).", "phonopy, phonon dispersion from given force constants (28 atoms): 2 s on 4 vCPUs (AMD EPYC).", "Together these used 82 vCPU-hours."]}}